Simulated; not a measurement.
{"title": "Ordered monolayers of R–SO₃H (R = octadecyl) on bare α-Al₂O₃(1-102)", "method": "Plane-wave PAW DFT in VASP 6.6.1, at 0 K with no vibrations. rev-vdW-DF2 relaxed the structures, and r²SCAN+rVV10, optB88-vdW and BEEF-vdW are single points on those. The three vdW-DFs use VASP's recommended PAW datasets at 500 eV, and r²SCAN+rVV10 harder ones at 600 eV. The single points have real-space projectors, a dipole correction and on a metal a finer mesh of k-points than the relaxations. Smearing is Gaussian, of 0.15 eV on a metal and otherwise 0.03, and energies are extrapolated to none. At each density, rigid molecules with extended chains were packed from random starts, the learned potential PET-MAD-S with D3 relaxed and varied the best of those, and DFT relaxed the lowest few. The free molecule is the lowest of up to four conformers, with its chain extended. A second search on the potential began from the lowest arrangements of the heads and their protons that it had found with ethyl tails.", "known_errors": "This kind of calculation missed our marks against measured monolayers, each of which was compared at its measured density, or else at the one with the lowest energy per molecule. For 33 layers the change of work function was off by 0.5 to 0.6 eV (69 to 87%, by the functional), mostly too negative, which is about as poor as guessing one value. Only 8 of those were measured from a clean face, and there rev-vdW-DF2 was off by 0.4 eV (56%). The tilts of 22 were off by 23° (109%), mostly too large. The thicknesses of 13 were off by 18%, and the densities of 18 by 19%, both mostly too small. The energies are unchecked. A second, harder search of 55 random layers found a packing over 0.1 eV lower for 3 of them, by up to 0.3 eV (16%). It moved their changes of work function, which depend strongly on the packing, by about 0.14 eV (12%) on average, and by up to 1.6 eV. Finer k-points moved 16 layers' energies by at most 0.02 eV (0.3% on average). The layer is a perfect crystal with at most three molecules in its cell, on a flat face. So small a cell can space the heads unevenly, which overstates a layer's crowding. A real layer has disordered chains, domains and pinholes, and may rebuild the face, as thiolates do on Cu, Ag and Au by binding adatoms. The search started from the stated form of the head, with acidic protons free to move, so another form may be lower. No barrier to forming the layer, or to its falling apart, was calculated. The energies leave out the entropy that a gas loses on binding, and any solvent, so they don't by themselves say which density forms. ", "face": {"name": "bare α-Al₂O₃(1-102)", "made": "The slab was cut from the bulk crystal, with 3 layers of five planes, of which the lowest is held. Its back is bare and relaxed. It keeps the lattice constants of r²SCAN+rVV10, and was relaxed again in each layer's own cell."}, "molecule": {"formula": "C₁₈H₃₈O₃S", "smiles": "OS(=O)(=O)CCCCCCCCCCCCCCCCCC", "R": "octadecyl"}, "equation": "R–SO₃H → RSO₃* + H*", "notation": "* marks what is on the face, and a negative energy is downhill from the clean face and the gas. The H* is on one of the face's anions. A tilt is from the face's normal, and the thickness runs from the clean face's highest atom to each molecule's highest, both other than H, and is averaged over the cell's molecules. The change of work function is that of the vacuum level over the face, against that under the slab. It leaves out band bending.", "layers": [{"molecules_per_nm²": 4.11, "area_per_molecule_Å²": 24.3, "molecules_in_the_cell": 1, "k_points": "4×3", "energy_of_the_equation_per_molecule_eV": {"rev-vdW-DF2": -4.77, "r²SCAN+rVV10": -5.16, "optB88-vdW": -5.57, "BEEF-vdW": -3.95}, "energy_per_area_in_rev-vdW-DF2_eV_per_nm²": -19.6, "change_of_work_function_eV": {"rev-vdW-DF2": -1.16, "r²SCAN+rVV10": -1.1, "optB88-vdW": -1.15, "BEEF-vdW": -1.06}, "tilt_of_each_tail_degrees": [46], "thickness_Å": 18.5, "gauche_bonds_within_the_cell's_tails": 0, "each_molecule's_bonds_to_the_face_Å": ["O–Al 1.90, O–Al 1.91"], "packings_relaxed_with_the_potential": 239, "DFT's_other_packings_above_it_eV_per_molecule": [0.05, 0.15]}, {"molecules_per_nm²": 2.74, "area_per_molecule_Å²": 36.5, "molecules_in_the_cell": 2, "k_points": "1×3", "energy_of_the_equation_per_molecule_eV": {"rev-vdW-DF2": -4.69, "r²SCAN+rVV10": -4.98, "optB88-vdW": -5.44, "BEEF-vdW": -4.11}, "energy_per_area_in_rev-vdW-DF2_eV_per_nm²": -12.8, "change_of_work_function_eV": {"rev-vdW-DF2": -0.83, "r²SCAN+rVV10": -0.79, "optB88-vdW": -0.83, "BEEF-vdW": -0.75}, "tilt_of_each_tail_degrees": [61, 61], "thickness_Å": 13.7, "gauche_bonds_within_the_cell's_tails": 0, "each_molecule's_bonds_to_the_face_Å": ["O–Al 1.90, O–Al 1.91", "O–Al 1.91, O–Al 1.95"], "packings_relaxed_with_the_potential": 476, "DFT's_other_packings_above_it_eV_per_molecule": [0.01, 0.02]}], "between_the_densities": {"molecules_per_nm²_with_the_lowest_energy_per_molecule": {"rev-vdW-DF2": 4.11, "r²SCAN+rVV10": 4.11, "optB88-vdW": 4.11, "BEEF-vdW": 2.74}, "one_density_is_within_0.05_eV_of_the_lowest_in_every_method": false, "energy_of_each_added_molecule_eV": {"from 2.74 to 4.11 per nm²": {"rev-vdW-DF2": -4.9, "r²SCAN+rVV10": -5.5, "optB88-vdW": -5.8, "BEEF-vdW": -3.6}}, "note": "An added molecule's energy is a small difference between two layers, which magnifies their errors several times."}, "structure_of_one_layer": {"molecules_per_nm²": 4.11, "cell_Å": [[4.185, -2.254, 0.0], [2.429, 4.509, 0.0], [0.0, 0.0, 54.0]], "atoms_Å": ["O 1.94 0.21 1.00 held", "O 2.41 2.87 1.00 held", "Al 1.07 1.70 1.41 held", "Al 4.14 2.96 1.41 held", "O 4.37 1.15 1.92 held", "O 3.61 -1.35 1.92 held", "Al 2.88 0.31 2.69 held", "Al 6.16 1.46 2.69 held", "O 1.77 1.75 3.13 held", "O 3.79 3.58 3.13 held", "O 5.49 1.72 4.43", "O 3.47 -0.10 4.43", "Al 4.41 3.18 4.82", "Al 5.28 -0.20 4.82", "O 1.23 0.34 5.54", "O 2.91 2.35 5.55", "Al 2.17 4.02 6.26", "Al 3.03 0.64 6.26", "O 2.84 -1.28 6.60", "O 4.85 0.53 6.63", "O 2.33 0.88 7.98", "O 2.76 3.64 7.96", "Al 5.44 0.10 8.37", "Al 2.14 -1.01 8.29", "O 4.67 1.82 9.06", "O 3.90 -0.71 9.15", "Al 3.17 1.02 9.80", "Al 2.25 4.27 9.80", "O 2.14 2.45 10.03", "O 1.66 -0.17 10.21", "O 5.86 2.34 11.59", "S 4.74 1.75 12.40", "O 4.06 2.84 13.09", "O 3.83 0.91 11.57", "C 5.42 0.59 13.56", "C 4.37 -0.15 14.37", "C 3.73 0.59 15.54", "C 2.70 -0.30 16.23", "C 1.98 0.32 17.42", "C 0.93 -0.62 18.01", "C 0.18 -0.06 19.21", "C -0.88 -1.02 19.76", "C -1.64 -0.48 20.97", "C -2.69 -1.45 21.50", "C -3.46 -0.91 22.71", "C -4.50 -1.88 23.26", "C -5.26 -1.33 24.46", "C -6.31 -2.30 25.02", "C -7.05 -1.75 26.24", "C -8.09 -2.71 26.81", "C -8.81 -2.16 28.04", "C -9.83 -3.14 28.62", "H 6.14 1.16 14.17", "H 5.99 -0.10 12.91", "H 4.86 -1.06 14.75", "H 3.58 -0.51 13.69", "H 3.24 1.52 15.18", "H 4.50 0.91 16.26", "H 1.95 -0.62 15.48", "H 3.20 -1.24 16.56", "H 2.72 0.60 18.21", "H 1.50 1.27 17.12", "H 0.20 -0.89 17.22", "H 1.42 -1.57 18.30", "H -0.30 0.90 18.94", "H 0.90 0.19 20.02", "H -0.39 -1.98 20.03", "H -1.60 -1.27 18.95", "H -2.13 0.48 20.70", "H -0.92 -0.23 21.77", "H -3.41 -1.70 20.70", "H -2.21 -2.40 21.77", "H -3.94 0.05 22.44", "H -2.74 -0.66 23.52", "H -5.22 -2.13 22.45", "H -4.02 -2.83 23.53", "H -5.75 -0.37 24.19", "H -4.54 -1.07 25.26", "H -7.04 -2.55 24.22", "H -5.82 -3.25 25.29", "H -7.55 -0.79 25.96", "H -6.32 -1.49 27.02", "H -7.60 -3.67 27.07", "H -8.84 -2.96 26.03", "H -8.06 -1.91 28.82", "H -9.30 -1.21 27.78", "H -9.35 -4.08 28.94", "H -10.60 -3.40 27.87", "H -10.36 -2.71 29.49", "H 1.83 -0.67 11.03"]}, "run_times": ["rev-vdW-DF2 relaxation of a molecule in VASP, with the learned potential PET-MAD-S choosing the steps, 3 runs (60 atoms): 833 to 1,070 s each on 32 vCPUs (AMD EPYC).", "single points of a molecule in VASP, in rev-vdW-DF2, optB88-vdW, BEEF-vdW (60 atoms): 626 s on 32 vCPUs (AMD EPYC).", "single points of a molecule in VASP, in r²SCAN+rVV10 (60 atoms): 760 s on 32 vCPUs (AMD EPYC).", "search over packings with the learned potential PET-MAD-S and D3, 6 runs (42 to 90 atoms): 152 to 514 s each on 16 vCPUs (AMD EPYC, Intel Xeon).", "rev-vdW-DF2 relaxation in VASP, with the learned potential PET-MAD-S choosing the steps, 9 runs (90 to 210 atoms): 265 to 2,056 s each on 32 vCPUs (AMD EPYC, Intel Xeon).", "rev-vdW-DF2 relaxation in VASP, with the learned potential PET-MAD-S choosing the steps, 2 runs (30 atoms): 488 to 643 s each on 16 vCPUs (AMD EPYC).", "single points in VASP, in rev-vdW-DF2, optB88-vdW, BEEF-vdW, 3 runs (90 to 210 atoms): 299 to 1,407 s each on 32 vCPUs (AMD EPYC, Intel Xeon).", "single points in VASP, in r²SCAN+rVV10, 4 runs (30 to 210 atoms): 290 to 3,584 s each on 32 vCPUs (AMD EPYC, Intel Xeon).", "single points in VASP, in rev-vdW-DF2, with spin, 2 runs (90 to 210 atoms): 267 to 940 s each on 32 vCPUs (AMD EPYC).", "single points in VASP, in rev-vdW-DF2, optB88-vdW, BEEF-vdW (30 atoms): 528 s on 16 vCPUs (AMD EPYC).", "search over packings with the learned potential PET-MAD-S and D3, 6 runs (114 to 210 atoms): 772 to 1,995 s each on 32 vCPUs (AMD EPYC, Intel Xeon)."]}